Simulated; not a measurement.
{"series": "Single impacts of Ar at 25 eV on bare Mo(110), along the normal", "what_changes": "the aim", "about": "These values are gathered from the members' own records, and the series may have further members that aren't given here. A pair of members is compared in the methods that have both. The methods disagree on it if two put it in opposite orders, each by more than any stated margin, and it's otherwise too close to tell if one is within that margin. Signs are counted likewise. A percentage is null where the mean size is within the margin. Agreement between methods doesn't show that they're right.", "quantities": [{"quantity": "the share of its energy that the projectile takes away, in %", "methods_and_checks": ["Each value is from one trajectory of a neutral atom into a slab at rest, by Born–Oppenheimer dynamics in VASP in the functional that is named. In r²SCAN this method passed our check against measured scattering and trapping of noble gases on Pt and W, which doesn't test damage or sputtering. The periodic cells are small, which can change what leaves and the damage. Such cells were tested against much larger ones with Ar, on a learned potential. Where either cell lost an atom off its top, both lost as many in about 70%. The counts of broken bonds differed by 28% of their mean. Bonds are judged by distance."], "members": [{"member": "a point 0.1 Å from the highest Mo atom", "note": "In r²SCAN: The Ar is reflected, and keeps 6.56 eV (26.2% of its energy). Nothing else leaves within 367 fs. No bond is left broken or new.", "r²SCAN": 26.2}, {"member": "a point 0.1 Å from the middle of the widest gap between the top atoms", "note": "In r²SCAN: The Ar is reflected, and keeps 2.44 eV (9.8% of its energy). Nothing else leaves within 502 fs. No bond is left broken or new.", "r²SCAN": 9.8}, {"member": "point 1 of an evenly scattered sequence", "note": "In r²SCAN: The Ar is reflected, and keeps 9.30 eV (37.2% of its energy). Nothing else leaves within 349 fs. No bond is left broken or new.", "r²SCAN": 37.2}, {"member": "point 2 of an evenly scattered sequence", "note": "In r²SCAN: The Ar is reflected, and keeps 2.20 eV (8.8% of its energy). Nothing else leaves within 499 fs. No bond is left broken or new.", "r²SCAN": 8.8}]}, {"quantity": "the projectile's greatest depth beneath the host's highest atom, in Å", "methods_and_checks": ["Each value is from one trajectory of a neutral atom into a slab at rest, by Born–Oppenheimer dynamics in VASP in the functional that is named. In r²SCAN this method passed our check against measured scattering and trapping of noble gases on Pt and W, which doesn't test damage or sputtering."], "members": [{"member": "a point 0.1 Å from the highest Mo atom", "r²SCAN": -1.4}, {"member": "a point 0.1 Å from the middle of the widest gap between the top atoms", "r²SCAN": 0.1}, {"member": "point 1 of an evenly scattered sequence", "r²SCAN": -1.0}, {"member": "point 2 of an evenly scattered sequence", "r²SCAN": 0.0}]}, {"quantity": "the greatest kinetic energy of any of the slab's atoms, in eV", "methods_and_checks": ["Each value is from one trajectory of a neutral atom into a slab at rest, by Born–Oppenheimer dynamics in VASP in the functional that is named. In r²SCAN this method passed our check against measured scattering and trapping of noble gases on Pt and W, which doesn't test damage or sputtering."], "members": [{"member": "a point 0.1 Å from the highest Mo atom", "r²SCAN": 15.97}, {"member": "a point 0.1 Å from the middle of the widest gap between the top atoms", "r²SCAN": 5.41}, {"member": "point 1 of an evenly scattered sequence", "r²SCAN": 9.57}, {"member": "point 2 of an evenly scattered sequence", "r²SCAN": 5.07}]}, {"quantity": "the potential energy at the step with the greatest force on the projectile, in eV", "methods_and_checks": ["Single points in VASP on structures from one r²SCAN trajectory for each member, counted from the slab at rest and the projectile far away. All the methods share those structures, and what an impact leaves is partly chance, so their agreement doesn't make a jump between members a trend. No such energy has been checked against a measurement."], "members": [{"member": "a point 0.1 Å from the highest Mo atom", "r²SCAN": 18.76, "r²SCAN+rVV10": 18.57, "PBEsol": 17.81, "RPBE": 19.25}, {"member": "a point 0.1 Å from the middle of the widest gap between the top atoms", "r²SCAN": 13.84, "r²SCAN+rVV10": 13.62, "PBEsol": 12.65, "RPBE": 14.65}, {"member": "point 1 of an evenly scattered sequence", "r²SCAN": 14.7, "r²SCAN+rVV10": 14.49, "PBEsol": 13.74, "RPBE": 15.34}, {"member": "point 2 of an evenly scattered sequence", "r²SCAN": 14.12, "r²SCAN+rVV10": 13.9, "PBEsol": 12.93, "RPBE": 14.94}], "agreement": {"margin": 0.2, "all methods": {"on_each_member's_sign": {"agree": 4, "disagree": 0}, "on_each_pair's_order": {"agree": 6, "disagree": 0}}, "r²SCAN+rVV10 against r²SCAN": {"on_each_member's_sign": {"agree": 4, "disagree": 0}, "on_each_pair's_order": {"agree": 6, "disagree": 0}, "mean_difference": -0.21, "mean_absolute_difference_as_percent_of_the_mean_size": 1.4, "mean_absolute_difference_in_changes_between_members_as_percent_of_their_mean_size": 0.7}, "PBEsol against r²SCAN": {"on_each_member's_sign": {"agree": 4, "disagree": 0}, "on_each_pair's_order": {"agree": 6, "disagree": 0}, "mean_difference": -1.07, "mean_absolute_difference_as_percent_of_the_mean_size": 7.0, "mean_absolute_difference_in_changes_between_members_as_percent_of_their_mean_size": 6.2}, "RPBE against r²SCAN": {"on_each_member's_sign": {"agree": 4, "disagree": 0}, "on_each_pair's_order": {"agree": 6, "disagree": 0}, "mean_difference": 0.69, "mean_absolute_difference_as_percent_of_the_mean_size": 4.5, "mean_absolute_difference_in_changes_between_members_as_percent_of_their_mean_size": 7.6}}}]}